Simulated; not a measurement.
{"material": "P-3m1 AgScSe₂(10-10) on Fm-3m CaF₂(111)", "family": "junctions of semiconductors and insulators", "design": {"substrate": "CaF2", "film": "AgScSe2", "fit": 1}, "method": "One abrupt interface between two stoichiometric slabs in vacuum, at 0 K, with the film strained to the substrate. Indices are on the axes of each space group's standard setting. Each crystal was relaxed beforehand in r²SCAN+rVV10 in VASP. The learned potential PET-MAD ranked its faces and endings, and with D3 chose the arrangement, and but for magnetic metals and some other magnets set the film's thinning and inner displacements and each slab's far face, which DFT holds as they are. r²SCAN+rVV10 in our DFT code (PAW, 480 eV, dipole correction) relaxed up to 6 Å on each side of the interface, and the same atoms of each slab alone, for up to three pairs of endings. The values are those of the pair with the highest work of separation less the cost of its two cuts, which is the potential's less what the bare slabs gain in DFT. Band edges are those of the unstrained bulk crystals in HSE06, plus any spin–orbit shift from r²SCAN in VASP, lined up by the atoms' potentials in each slab's middle, and followed to the interface along any field there.", "check_against_measurements": {"summary": "The valence offsets were compared with published measurements on 103 pairs, whatever face was measured, and the conduction offsets on 40, many of them derived from measured gaps. They were 0.91 and 0.93 eV off (root mean square). Half of the valence offsets were within 0.38 eV, but 19 missed by over 1 eV, and the worst by 3.9 eV. Sorted afterwards, those with a face that is said to be made neutral by a partly filled plane, or with a warning of a field, did no better than predicting no change, and those with a gap of over 6 eV were about 1.2 eV off. The work and the dipole are unchecked. About a fifth of the library was added after this comparison: most of its magnets, ordered alloys and semimetals, every crystal of over 24 atoms, and those with Pr, Nd or a noble gas.", "properties": {"valence offset": {"bar": "missed, with a mean error in a change of 0.92 eV, against a bar of 0.35 and 1.76 for predicting no change", "least_change_taken_as_resolved": "0.95 eV"}, "conduction offset": {"bar": "missed, with a mean error in a change of 0.70 eV, against a bar of 0.35 and 1.42 for predicting no change", "least_change_taken_as_resolved": "0.95 eV"}}}, "known_limit": "Our DFT code often warns that a k-mesh, which is shifted off Γ, lacks the crystal's symmetry. For 107 bulk crystals with that warning, the HSE06 gaps were within 0.1 eV of VASP's. Its effect on the slabs is untested.", "warnings": ["Nothing tests how far the two crystals would react in time, or whether this interface could be grown. Other faces, endings or oxygen contents can give very different values."], "caution": "Some of these results are doubtful; see the notes after them.", "substrate": {"formula": "CaF2", "space_group": "Fm-3m", "lattice_lengths_A": [5.427, 5.427, 5.427], "face": "(111)", "cells_in_the_ending": 1, "outer_planes_before_relaxing": "F, Ca at 0.8 Å, F at 1.6 Å", "on_the_relaxed_bare_face": "each element's outermost atom lies at a depth of 0.0 Å for F and 0.8 Å for Ca", "hse06_gap_eV": 9.49, "r2scan_rvv10_gap_without_spin_orbit_coupling_eV": 7.94, "spin_orbit_coupling_included": false, "bare_ionisation_energy_eV": 9.65, "bare_electron_affinity_eV": 0.16}, "film": {"formula": "AgScSe2", "space_group": "P-3m1", "lattice_lengths_A": [3.885, 3.885, 6.591], "face": "(10-10)", "cells_in_the_ending": 1, "outer_planes_before_relaxing": "Se, AgSc at 1.1 Å, Se at 2.2 Å", "on_the_relaxed_bare_face": "each element's outermost atom lies at a depth of 0.0 Å for Se, 1.2 Å for Ag and 1.2 Å for Sc", "note": "The lattice lengths are the unstrained crystal's, and the bare levels the strained film's.", "hse06_gap_eV": 1.35, "r2scan_rvv10_gap_without_spin_orbit_coupling_eV": 0.91, "spin_orbit_coupling_included": true, "bare_ionisation_energy_eV": 5.79, "bare_electron_affinity_eV": 4.44}, "fit": "1 cell of AgScSe₂(10-10) on 2 of CaF₂(111), with [1-210] along [10-1], in 25.5 Å² and 64 atoms; the film is strained by +0.8% and −1.2% in the plane and +0.4% along its normal", "values": {"valence_offset_eV": 5.31, "conduction_offset_eV": -2.83, "work_of_separation_J_per_m2": 0.69, "shortest_distance_across_A": 2.01, "interface_dipole_eV": 1.44, "alignment": "straddling (type I), with the lower conduction edge in AgScSe₂ and the higher valence edge in AgScSe₂"}, "standard_errors": {}, "definitions": {"valence_offset_eV": "The film's valence edge less the substrate's.", "conduction_offset_eV": "The film's conduction edge less the substrate's.", "work_of_separation_J_per_m2": "The energy to part the interface into two relaxed slabs, with the film still strained.", "shortest_distance_across_A": "The shortest distance between an atom of the substrate and one of the film.", "interface_dipole_eV": "How far joining raises the film's levels against the substrate's, from where a common vacuum level puts them."}, "search": ["the learned potential PET-MAD, with D3's dispersion, relaxed 32 placings, and has a work of separation of 0.85 J/m² for this one", "CaF₂ ends, before relaxing and in one cell of its face, in F, Ca at 0.8 Å, F at 1.6 Å", "AgScSe₂ ends, before relaxing and in one cell of its face, in Se, AgSc at 1.1 Å, Se at 2.2 Å"], "other_endings": [], "bonding": "shortest distance across 2.01 Å (Sc–F, the film's atom first); contacts within 1.17 times their covalent radii and 0.7 Å of both atoms' shortest: Sc–F 3.9 per nm² at 2.01 Å, Se–Ca 11.8 per nm² at 3.24–3.37 Å", "structure": {"cell_A": [[3.837, 0.0, 0.0], [0.0, 6.647, 0.0], [0.0, 0.0, 56.0]], "symbols": "F Ca F F Ca F F Ca F F Ca F F Ca F F Ca F F Ca F F Ca F F Ca F F Ca F F Ca F F Ca F Se Ag Sc Se Se Ag Sc Se Se Ag Sc Se Se Ag Sc Se Se Ag Sc Se Se Ag Sc Se Se Ag Sc Se", "substrate_atoms": 36, "positions_from_the_learned_potential_A": [[0.0, 0.0, 7.31], [1.92, 1.11, 8.12], [0.0, 2.22, 8.91], [1.92, 1.11, 10.46], [3.83, 2.21, 11.24], [0.0, 6.64, 12.03], [0.0, 2.22, 13.6], [0.0, 0.0, 14.38], [1.92, 1.11, 15.17], [0.0, 0.0, 16.73], [1.92, 1.11, 17.52], [0.0, 2.22, 18.3], [1.92, 1.09, 19.9], [0.0, 2.23, 20.61], [0.0, 0.01, 21.53], [0.0, 2.34, 22.94], [0.0, 0.14, 23.78], [1.92, 1.14, 24.38], [1.92, 3.33, 7.31], [0.0, 4.43, 8.12], [1.92, 5.54, 8.91], [0.0, 4.43, 10.46], [1.92, 5.54, 11.24], [1.92, 3.32, 12.03], [1.92, 5.54, 13.6], [1.92, 3.32, 14.38], [0.0, 4.43, 15.17], [1.92, 3.32, 16.73], [0.0, 4.43, 17.52], [1.92, 5.54, 18.3], [0.0, 4.46, 19.9], [1.92, 5.53, 20.65], [1.92, 3.32, 21.43], [1.93, 5.43, 23.09], [1.92, 3.25, 23.81], [3.83, 3.06, 25.39], [1.92, 1.84, 48.69], [0.0, 0.18, 47.42], [0.0, 3.18, 47.49], [1.92, 4.95, 46.58], [0.0, 1.94, 45.19], [1.92, 0.14, 44.21], [1.92, 3.56, 44.19], [0.0, 5.1, 43.07], [1.92, 2.04, 41.95], [0.0, 0.25, 40.82], [0.0, 3.57, 40.82], [1.92, 5.1, 39.69], [3.84, 2.04, 38.57], [1.92, 0.25, 37.44], [1.92, 3.57, 37.44], [0.0, 5.1, 36.31], [1.92, 2.04, 35.2], [0.0, 0.25, 34.06], [0.0, 3.57, 34.06], [1.92, 5.1, 32.93], [3.84, 2.04, 31.82], [1.91, 0.34, 30.66], [1.92, 3.6, 30.67], [3.84, 5.17, 29.66], [1.92, 2.23, 28.32], [0.0, 0.39, 27.6], [0.0, 3.86, 27.21], [1.92, 5.46, 26.29]], "relaxed_positions_A": [[0.0, 0.0, 7.31], [1.92, 1.11, 8.12], [0.0, 2.22, 8.91], [1.92, 1.11, 10.46], [3.83, 2.21, 11.24], [0.0, 6.64, 12.03], [0.0, 2.22, 13.6], [0.0, 0.0, 14.38], [1.92, 1.11, 15.17], [0.0, 0.0, 16.73], [1.92, 1.11, 17.52], [0.0, 2.22, 18.3], [1.92, 1.08, 19.87], [0.0, 2.23, 20.63], [0.0, 0.01, 21.51], [-0.0, 2.38, 22.92], [-0.0, 0.12, 23.79], [1.92, 1.12, 24.26], [1.92, 3.33, 7.31], [0.0, 4.43, 8.12], [1.92, 5.54, 8.91], [0.0, 4.43, 10.46], [1.92, 5.54, 11.24], [1.92, 3.32, 12.03], [1.92, 5.54, 13.6], [1.92, 3.32, 14.38], [0.0, 4.43, 15.17], [1.92, 3.32, 16.73], [0.0, 4.43, 17.52], [1.92, 5.54, 18.3], [-0.0, 4.46, 19.87], [1.92, 5.53, 20.67], [1.92, 3.31, 21.38], [1.92, 5.4, 23.04], [1.92, 3.25, 23.85], [3.84, 3.02, 25.37], [1.92, 1.84, 48.64], [0.0, 0.18, 47.37], [0.0, 3.18, 47.44], [1.92, 4.95, 46.53], [-0.0, 1.94, 45.14], [1.92, 0.14, 44.16], [1.92, 3.56, 44.14], [0.0, 5.1, 43.02], [1.92, 2.04, 41.9], [0.0, 0.25, 40.77], [-0.0, 3.57, 40.77], [1.92, 5.1, 39.64], [3.84, 2.04, 38.52], [1.92, 0.25, 37.39], [1.92, 3.57, 37.39], [0.0, 5.1, 36.26], [1.92, 2.04, 35.15], [0.0, 0.25, 34.01], [-0.0, 3.57, 34.01], [1.92, 5.1, 32.88], [3.84, 2.04, 31.77], [1.92, 0.33, 30.62], [1.92, 3.6, 30.64], [3.84, 5.18, 29.61], [1.92, 2.22, 28.28], [-0.0, 0.38, 27.57], [-0.0, 3.85, 27.2], [1.92, 5.45, 26.23]], "largest_force_eV_per_A": 0.026}, "notes_on_the_results": {"warnings": ["The joined cell has rearranged, moving an atom of F in CaF₂ by 1.6 Å, and another search could end elsewhere."]}, "run_times": ["structure search with the learned potential PET-MAD and D3 (64 atoms): 132 s on 16 vCPUs (AMD EPYC).", "r²SCAN+rVV10 potentials and edges of a bulk crystal in our DFT code, 2 runs (3 to 4 atoms): 3 to 9 s each on 16 vCPUs (AMD EPYC, Intel Xeon).", "HSE06 band edges of a bulk crystal in our DFT code, 2 runs (3 to 4 atoms): 5 to 14 s each on 16 vCPUs (AMD EPYC, Intel Xeon).", "r²SCAN+rVV10 relaxation of a slab in our DFT code, 3 runs (28 to 64 atoms): 33 to 236 s each on 16 vCPUs (AMD EPYC, Intel Xeon).", "r²SCAN+rVV10 single point of a slab in our DFT code, 3 runs (28 to 64 atoms): 16 to 168 s each on 16 vCPUs (AMD EPYC, Intel Xeon)."]}